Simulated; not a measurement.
{"reaction": "Ga(C2H5)(CH3)2 + Zn(C2H5)2 → Ga(C2H5)2(CH3) + Zn(C2H5)(CH3)", "what": "Exchange of ligands in the gas: CH3 on Ga changes places with C2H5 on the Zn of Zn(C2H5)2.", "about": "One reaction of two uncharged molecules in the gas. The first is a precursor for atomic layer or chemical vapour deposition, a fragment of one or the product of its earlier exchanges, and the other a co-reactant, etchant, by-product or radical that it may meet. Such reactions run where doses overlap, and are only analogues of those on a surface. The reaction was listed by rule, so the same pair may react faster in another way, and its molecules may never have been made. Each is taken as a monomer, though some, such as BH3 and many of Al's, dimerise. Formulas show which atoms are joined, and no multiple bonds.", "method": {"program": "PySCF 2.15.1, in Gaussian basis sets with density fitting. Elements beyond Kr have scalar-relativistic core potentials, and lighter ones no relativity.", "search": "The learned potential OrbMol-v2 searched each molecule's shapes, conformers and spins. It sought the path from random guesses with the bonds half made, and by drawing the free molecules together, and followed each saddle down on both sides. Isomers of one complex are taken to interconvert freely.", "structures": "The lowest few forms of each molecule and the lowest path's saddles were relaxed in ωB97X-D3(BJ), in def2-TZVP with def2-SVP on C and H. So were that path's intermediates, and the reactants' complex and the deepest one where the potential binds them by over 34 kJ/mol, in one whole spin. That functional also gave the harmonic vibrations (by finite differences), the dipoles, the Mayer bond orders and the Hirshfeld charges, whose free atoms are spherical, spin-restricted Hartree–Fock ones.", "energies": "Single points on those structures in def2-TZVPD, with no counterpoise correction. ωB97M-V is the main method, and each molecule has the spin that is lowest in it. Open shells are unrestricted, and so is a singlet saddle, pair's complex or molecule with a partly filled d shell, where ωB97X-D3(BJ) finds that lower. Those states were tested for stability only in that functional, from which the others start. The d⁰ molecules of Cr, Ru and Os were tested too, unless a doubt says otherwise, but are taken as open shells only where all four functionals prefer that by 8 kJ/mol or more, since exact exchange favours it. Other singlet molecules are restricted and untested. r²SCAN has no exact exchange, and usually puts barriers too low. Spin–orbit coupling is left out, but for the levels of free O, OH and halogen atoms, which are from separate first-order PBE0 runs in our DFT code.", "CCSD(T)": "On restricted Hartree–Fock orbitals with a frozen core, in def2-TZVPP, plus MP2's change on going to def2-QZVPP. It isn't extrapolated to a complete basis. Transition metals' outer s and p shells, and the d shells of Ga to Br and In to I, are correlated in these valence bases with no counterpoise correction, which overbinds their saddles and complexes (by up to 26 kJ/mol, or 39%, in a few tests in MP2).", "thermal_terms": "Ideal gases at 1 bar, of rigid rotors with unscaled harmonic vibrations, each in one conformer. The entropy of modes under about 100 cm⁻¹ is damped by Grimme's formula. All the methods share these terms."}, "known_errors": ["Against measurements on small molecules, ωB97M-V missed three of our five marks. Its reaction enthalpies are off by 7 kJ/mol on average (8%) in 27 cases with no transition metal, which passed, and by 20 (24%) in 14 with one, which missed. Its 16 rates of abstraction are off threefold on average, which passed. Its 12 other rates are off twentyfold, and their changes between like cases by 106%, which missed. The worst are its only two of transition metals: Ti(NMe2)4 with NH3 is ten million times too slow, for no known reason, and Fe(CO)4 with H2, which changes spin, 20,000 times too fast. Its 20 activation energies are off by 7 kJ/mol (42%), which missed. In that order CCSD(T), which lacks that Ti case, is off by 6%, 16%, elevenfold, eightfold and 21%. Four more cases have no calculated rate. Nearly all the rates are of silanes and germanes, and none is of Mo, W, Ru, Rh or Ir, nor of an exchange between centres, a silylation, an addition to an oxo or a transfer of O.", "In 47 random cases with a rate, most of them small, a separate search from other random starts gave one over ten times higher in 1 (2%), by 300,000 times, and over ten times lower in 2.", "DFT refines only the potential's lowest saddle for a stage, unless that fails. "], "molecules": {"Ga(C2H5)(CH3)2": {"spin": "singlet", "reacting_bonds": ["Ga–C 1.97 Å, order 1.04"], "charges_e": ["Ga +0.51"], "dipole_D": 0.08, "symmetry_number": 1}, "Zn(C2H5)2": {"spin": "singlet", "reacting_bonds": ["Zn–C 1.96 Å, order 0.97"], "charges_e": ["Zn +0.48"], "dipole_D": 0.13, "symmetry_number": 2}, "Ga(C2H5)2(CH3)": {"spin": "singlet", "reacting_bonds": ["Ga–C 1.98 Å, order 1.00"], "charges_e": ["Ga +0.51"], "dipole_D": 0.09, "symmetry_number": 1}, "Zn(C2H5)(CH3)": {"spin": "singlet", "reacting_bonds": ["Zn–C 1.94 Å, order 1.01"], "charges_e": ["Zn +0.48"], "dipole_D": 0.09, "symmetry_number": 1}}, "reaction_enthalpy_at_298_K_kJ_mol": {"ωB97M-V": -6.3, "PW6B95-D3(BJ)": -5.4, "PBE0-D3(BJ)": -5.5, "r²SCAN-D4": -5.4, "CCSD(T)": -5.3, "range": "1.0 kJ/mol, of values near zero", "signs": "agree"}, "of_which_zero_point_kJ_mol": -0.2, "reaction_entropy_at_298_K_J_mol_K": -4.7, "ωB97M-V_reaction_free_energy_at_1_bar_kJ_mol": {"100 °C": -4.6, "200 °C": -4.1, "300 °C": -3.7, "400 °C": -3.3}, "paths": [{"whole_spin": "singlet", "tries": 244, "path": "The lowest found, which DFT didn't confirm whole, so it has no rate. A lower one may exist.", "stages": [{"no_saddle_in_DFT": "The potential has one between the reactants' complex and the products' complex. DFT converged no saddle from it.", "electronic_energy_of_the_potentials_saddle_over_the_free_reactants_kJ_mol": {"ωB97M-V": -32.3, "PW6B95-D3(BJ)": -33.6, "PBE0-D3(BJ)": -33.2, "r²SCAN-D4": -39.4, "range": "7.1 kJ/mol, 21% of their mean size", "signs": "agree"}}], "lowest_complexes_found": [{"what": "the products' complex", "enthalpy_over_the_free_reactants_at_298_K_kJ_mol": {"ωB97M-V": -34.9, "PW6B95-D3(BJ)": -35.3, "PBE0-D3(BJ)": -33.0, "r²SCAN-D4": -38.7, "range": "5.7 kJ/mol, 16% of their mean size", "signs": "agree"}, "entropy_at_298_K_J_mol_K": -192.9, "parting": ["Ga–C 2.57 Å, order 0.15", "Zn–C 2.82 Å, order 0.06"], "forming": ["Ga–C 2.01 Å, order 0.93", "Zn–C 2.00 Å, order 0.95"], "charge_on_the_first_reactants_atoms_e": -0.09}, {"what": "the reactants' complex", "enthalpy_over_the_free_reactants_at_298_K_kJ_mol": {"ωB97M-V": -29.9, "PW6B95-D3(BJ)": -31.0, "PBE0-D3(BJ)": -29.4, "r²SCAN-D4": -34.7, "range": "5.3 kJ/mol, 17% of their mean size", "signs": "agree"}, "entropy_at_298_K_J_mol_K": -194.9, "parting": ["Ga–C 2.00 Å, order 0.98", "Zn–C 2.01 Å, order 0.84"], "forming": ["Ga–C 2.57 Å, order 0.15", "Zn–C 2.84 Å, order 0.08"], "charge_on_the_first_reactants_atoms_e": -0.1}]}], "run_times": ["search over shapes, conformers and spins, with the learned potential OrbMol-v2, 4 runs (12 to 19 atoms): 16 to 43 s each on 4 vCPUs (AMD EPYC, Intel Xeon).", "ωB97X-D3(BJ) relaxations and vibrations, and single points in four functionals, in PySCF, 3 runs (15 to 19 atoms): 303 to 857 s each on 8 vCPUs (AMD EPYC, Intel Xeon).", "ωB97X-D3(BJ) relaxations and vibrations, and single points in four functionals, in PySCF (12 atoms): 303 s on 4 vCPUs (Intel Xeon).", "search for a reaction's path, with the learned potential OrbMol-v2, 2 runs (31 atoms): 1,183 to 1,229 s each on 16 vCPUs (Intel Xeon).", "ωB97X-D3(BJ) saddle search and vibrations, and single points in four functionals, in PySCF (31 atoms): 19,908 s on 16 vCPUs (AMD EPYC).", "ωB97X-D3(BJ) relaxation of a complex, its vibrations, and single points in four functionals, in PySCF, 2 runs (31 atoms): 2,594 to 3,328 s each on 16 vCPUs (AMD EPYC).", "CCSD(T) in a triple-zeta basis, and MP2 in that and a quadruple-zeta one, in PySCF, 3 runs (15 to 19 atoms): 1,129 to 3,133 s each on 16 vCPUs (AMD EPYC).", "CCSD(T) in a triple-zeta basis, and MP2 in that and a quadruple-zeta one, in PySCF (12 atoms): 575 s on 8 vCPUs (AMD EPYC)."]}